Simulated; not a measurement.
{"series": "Adsorption of compounds of Mo on hydroxylated wurtzite ZnO(0001), with 5.6 bridging OH per nm²", "what_changes": "the ligands", "about": "These values are gathered from the members' own records, and the series may have further members that aren't given here. A pair of members is compared in the methods that have both. The methods disagree on it if two put it in opposite orders, each by more than any stated margin, and it's otherwise too close to tell if one is within that margin. Signs are counted likewise. A percentage is null where the mean size is within the margin. Agreement between methods doesn't show that they're right.", "quantities": [{"quantity": "adsorption energy, in eV", "methods_and_checks": ["Plane-wave PAW DFT, with one adsorbate in a periodic slab's cell. A learned potential proposed the poses, r²SCAN+rVV10 relaxed the best, and the other functionals took its lowest structure, which they relaxed again on metals and left as it was elsewhere, so another form may be lower in them. Each value is for the lowest structure found in which the adsorbate stays whole, counted from the clean slab and the free adsorbate, and is negative for binding. A member that reacted in every start, or in effect in its lowest structure, is missing. Reactions weren't searched for and no barrier was calculated, so a member with no remark on a lower product may be only metastable too. Members can also differ in their cell, as each one's coverage shows, and unlike surfaces in their slab's thickness and in how fully they're ended."], "members": [{"member": "MoO2Cl2", "note": "0.9 per nm²; Mo bonded to the surface's O at 1.78 Å, with 1 Mo–Cl bond much stretched, with 7 Zn–O and 1 O–H bonds of the slab opened; its class is unchecked against measurements; its own record has a doubt", "r²SCAN+rVV10": -3.69, "rev-vdW-DF2": -3.2, "RPBE-D3": -3.52, "HSE06-D3": -3.92, "ωB97M-V": -3.56}, {"member": "MoCl5", "note": "0.9 per nm²; Mo bonded to the surface's O at 1.73 Å, hydrogen-bonded, with 1 Mo–Cl bond much stretched, with 7 Zn–O and 1 O–H bonds of the slab opened; the search also met a lower product of a reaction, at -5.27 eV in r²SCAN+rVV10; its class is unchecked against measurements; its own record has a doubt", "r²SCAN+rVV10": -4.82, "rev-vdW-DF2": -4.34, "RPBE-D3": -4.66, "HSE06-D3": -5.26, "ωB97M-V": -5.01}, {"member": "MoF6", "note": "0.9 per nm²; Mo bonded to the surface's O at 1.71 Å, hydrogen-bonded, with 1 Mo–F bond much stretched, with 5 Zn–O and 1 O–H bonds of the slab opened; its class is unchecked against measurements; its own record has a doubt", "r²SCAN+rVV10": -3.2, "rev-vdW-DF2": -2.65, "RPBE-D3": -2.69, "HSE06-D3": -3.25, "ωB97M-V": -3.33}, {"member": "Mo(CO)6", "note": "0.9 per nm²; C bonded to the surface's O at 1.28 Å, with 5 Zn–O and 1 O–H bonds of the slab opened; its class is unchecked against measurements", "r²SCAN+rVV10": -1.51, "rev-vdW-DF2": -1.15, "RPBE-D3": -1.12, "HSE06-D3": -1.62, "ωB97M-V": -1.16}], "agreement": {"margin": 0.05, "all methods": {"on_each_member's_sign": {"agree": 4, "disagree": 0}, "on_each_pair's_order": {"agree": 6, "disagree": 0}}, "rev-vdW-DF2 against r²SCAN+rVV10": {"on_each_member's_sign": {"agree": 4, "disagree": 0}, "on_each_pair's_order": {"agree": 6, "disagree": 0}, "mean_difference": 0.47, "mean_absolute_difference_as_percent_of_the_mean_size": 14.2, "mean_absolute_difference_in_changes_between_members_as_percent_of_their_mean_size": 5.6}, "RPBE-D3 against r²SCAN+rVV10": {"on_each_member's_sign": {"agree": 4, "disagree": 0}, "on_each_pair's_order": {"agree": 6, "disagree": 0}, "mean_difference": 0.308, "mean_absolute_difference_as_percent_of_the_mean_size": 9.3, "mean_absolute_difference_in_changes_between_members_as_percent_of_their_mean_size": 12.2}, "HSE06-D3 against r²SCAN+rVV10": {"on_each_member's_sign": {"agree": 4, "disagree": 0}, "on_each_pair's_order": {"agree": 6, "disagree": 0}, "mean_difference": -0.207, "mean_absolute_difference_as_percent_of_the_mean_size": 6.3, "mean_absolute_difference_in_changes_between_members_as_percent_of_their_mean_size": 12.4}, "ωB97M-V against r²SCAN+rVV10": {"on_each_member's_sign": {"agree": 4, "disagree": 0}, "on_each_pair's_order": {"agree": 6, "disagree": 0}, "mean_difference": 0.04, "mean_absolute_difference_as_percent_of_the_mean_size": 6.1, "mean_absolute_difference_in_changes_between_members_as_percent_of_their_mean_size": 18.0}}}]}